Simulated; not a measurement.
{"formula": "Ta3MoMn8", "space_group": "P3m1", "property": "orbital make-up of the electronic states", "method": {"name": "r²SCAN, with Löwdin's projections of the states", "program": "our DFT code", "known_error": "In our tests on 61 crystals, our DFT code and VASP agreed within 0.05 eV on a centre and 1 point on a share nine times in ten, but another choice of orbitals often changes a share by 10 to 60% of itself, and typically moves a centre by 0.1 eV, or by 0.3 for an early metal's d and 0.7 for a metal's p."}, "notes": ["Our DFT code projects the states on free atoms' orbitals, made orthogonal by Löwdin's method, and our own script averages over energy, so counts and shares are approximate.", "A shell's centre is the mean energy of the middle 80% of its filled states, over all its element's atoms, and its marks are the means around their 10% and 90% points. Its count includes its share of the bonds, so a formally empty shell has one too.", "Energies are from the Fermi level, and states are counted down to −12 eV, or −17 for Ta 5d and Mo 4d. A shell may have gaps between its marks, so its centre is a mean and needn't be a level. Weight in a distant band can pull a mark far out, and the centre too.", "Densities of states are of both spins, and are converged to about 5%, except beside narrow peaks and in dips. Those at the Fermi level are averaged over about 0.1 eV, so beside a steep edge they take in its tail.", "The rest of the states lies in shells that aren't named, such as most elements' outer s, or in no orbital, as between the atoms. Most metals' empty p shells aren't projected on, so their neighbours' counts and shares take in part of that weight.", "These states are calculated without spin–orbit coupling, which would split Ta 5d.", "The remaining notes are on the crystal's structure and ground state.", "A non-collinear magnetic order, of which none was calculated, may be lower.", "r²SCAN can give a metal moments that are too large, or that the real one lacks, and can choose the wrong order."], "caution": "The crystal's structure or ground state is in some doubt; see the notes after the results.", "values": {"filled_shells": {"Ta 5d": {"electrons_per_atom": 4.1, "centre_eV": -2.25, "lower_mark_eV": -4.6, "upper_mark_eV": -0.5}, "Mo 4d": {"electrons_per_atom": 5.4, "centre_eV": -2.14, "lower_mark_eV": -4.5, "upper_mark_eV": -0.6}, "Mn 3d": {"electrons_per_atom": 5.7, "centre_eV": -2.88, "lower_mark_eV": -4.5, "upper_mark_eV": -0.9}}, "states_at_the_fermi_level_per_eV_per_atom": 0.67, "mean_states_per_eV_per_atom_in_ranges_from_the_fermi_level": {"−1.5 to 0 eV": 0.99, "−0.3 to 0 eV": 0.7, "0 to 0.3 eV": 0.79, "0 to 1.5 eV": 1.07}, "shares_at_the_fermi_level_percent": {"Mn 3d": 49, "Ta 5d": 30, "Mo 4d": 9, "the rest": 11}, "states_at_the_fermi_level_per_eV_per_atom_of_its_element": {"Ta 5d": 0.81, "Mo 4d": 0.76, "Mn 3d": 0.49}}, "structure": {"cell": {"a": 4.96, "c": 7.961}, "sites": [["Ta", "1a", 0, 0, 0], ["Ta", "1a", 0, 0, 0.3661], ["Ta", "1b", "1/3", "2/3", 0.5076], ["Mo", "1b", "1/3", "2/3", 0.8678], ["Mn", "1c", "2/3", "1/3", 0.4358], ["Mn", "1c", "2/3", "1/3", 0.9352], ["Mn", "3d", 0.4945, 0.5055, 0.185], ["Mn", "3d", 0.8389, 0.1611, 0.6859]], "relaxed_in": "r²SCAN", "starting_structure": "a guess, made by putting other elements into another crystal's structure, and relaxing or resizing it with learned potentials"}, "ground_state": {"method": "r²SCAN", "program": "our DFT code", "energy_above_hull_meV_per_atom": 27, "magnetic_order": "antiferromagnetic"}, "notes_on_the_results": {"notes": ["Within 1.5 eV of the Fermi level the density of states, per eV and atom and averaged over about 0.1 eV, is highest (1.47) at −1.45 eV. Within 1.5 eV of the Fermi level it is lowest (0.65) at −0.05 eV.", "The remaining notes are on the crystal's structure and ground state.", "In its magnetic order, a distortion strains the crystal by up to 1.1% and shifts atoms by up to 0.08 Å, which is averaged out in the structure that is given."]}, "run_times": {"this_property": ["Our DFT code, r²SCAN single point with density of states (24 atoms, 175 k-points, 936-point k-mesh for the density of states, spin-polarised): 14 min on 16 vCPUs (AMD EPYC)."]}}